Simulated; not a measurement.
{"film": "amorphous In–Ga–Zn oxide (In:Ga:Zn = 1:1:2)", "defect": "an added H₂ molecule", "series": "H₂ molecules in amorphous In–Ga–Zn oxide (In:Ga:Zn = 1:1:2), from site to site", "method": "Plane-wave PAW DFT in our DFT code, at the one k-point (¼, ¼, ¼) and at the film's own fixed lattice. r²SCAN found the structures, with the middle of a smooth cutoff at 330 eV in the searches and then at 540 eV. HSE06, DD-PBE0 and HISS are single points at those structures, at 510 eV. DD-PBE0 has 1/ε∞ = 0.28 of exact exchange, by the film's calculated ε∞, and HISS is a double range-separated hybrid. An even number of electrons was relaxed without spin, and then tested for a lower magnetic state in r²SCAN, but in the hybrids only at saddles with a narrow gap. \"HSE06, relaxed\" is no single point, but has each structure converged again in HSE06. At each charge DFT relaxed starting structures about the site, and for a full shell that stayed there a learned potential proposed more. The lowest form at the site was taken, which needn't be the lowest in the cell. Where hops were searched, it then settled, step by step, into any lower minimum that it reaches with its electrons kept, either over less than 0.2 eV or, if that minimum is no hop away, by a way no higher than its lowest hop. Values are for the settled form unless they say otherwise. Only intact H₂ was searched, and a split pair may lie lower. Its turning is treated as a harmonic vibration, which is crude in a wide void. A hop moves an O or H by over 1.5 Å to another site, or changes what an H is bonded to. It keeps any trapped electrons at every minimum and saddle on its way, and in r²SCAN has a barrier back of at least 0.15 eV. Its barrier is r²SCAN's highest saddle over the start, with no zero-point energy or correction for images. Where it has several, those within 0.1 eV of that one were tested too, and some lower ones, as where its prefactor is large. Its rate adds the waiting time over any of them that lengthens the wait by a quarter or more in some method. An untested one may still be the slowest. A rate is along that one way, and counts no time in any minimum but the start. A hop's end may fall further. A single hop may be undone, so these aren't the activation energies of diffusion. Climbing-image nudged elastic bands (NEBs) ran towards the likeliest neighbouring minima. A saddle was sought at each hump, and any that converged was relaxed down both sides, until saddles, or NEBs with no hump, joined the two ends, or a few rounds had run. The lowest hops found are given, with each sort of end in turn. Rates are from harmonic transition-state theory with quantum modes and no thermal expansion, times Skodje and Truhlar's tunnelling factor for a parabolic barrier. A prefactor is one saddle's rate divided by exp(−barrier/kT), so it includes the zero-point energy, which the barrier leaves out. Every method's rate has r²SCAN's prefactor, in which any other mode within 15 cm⁻¹ of zero counts as 15. The modes are the whole cell's, at the lower cutoff. Structures and charges are r²SCAN's. In, Ga and Zn count as bonded to O within 2.65, 2.35 and 2.5 Å, and to H within 2.45, 2.2 and 2.25. A bond to O is broken or made if it passes that by 0.15 Å on both sides. Coordinates are in Å from the O, the vacant site, the H or the middle of two H.", "film's_making": "The film is modelled by 8 cubic, periodic and stoichiometric cells of 162 atoms, with no surface and no hydrogen of their own. A learned potential cooled each from a melt, at 30 K/ps from 1,900 to 700 K, at no pressure. Most compositions were cooled more slowly, but those like this one then tend to crystallise. r²SCAN relaxed the cells to zero pressure, though a cube keeps a shear stress of about 1 GPa, and aged them: it put a vacancy (neutral, and +2) or a proton at each O, or a hydride beside each metal atom, relaxed, undid that and relaxed again, and kept any form that was over 0.04 eV lower with no O–O or metal–metal bond. A wider search can still find lower ones. A sputtered or ALD film isn't made so, and its structure may differ.", "known_errors": "At 34 sites r²SCAN's search was repeated with twice the effort and another seed. Of their 50 lowest barriers, 37 stayed within 0.05 eV. The rest moved by a median of 24%, and three several-fold, mostly as the defect began in another form. At the full cutoff and with opposite finite differences, 12 hops' r²SCAN prefactors moved by 0.08 of a decade (root mean square; 20%), but the harmonic approximation itself wasn't tested. Converged again in cells eight times as large, in r²SCAN at the lower cutoff, 61 barriers moved by 0.10 eV (root mean square; 12% of their mean), and most where the defect rearranges the film widely. Nine more had saddles whose filled level lay over r²SCAN's conduction edge or within 0.3 eV of it, and at least four of those ionised. Even with their electrons kept at the defect, the nine fell by 25% on average (17% in HSE06 at those structures), and two by over 75%. At the same structures, 31 r²SCAN barriers differed in VASP by 0.05 eV (root mean square; 6%). Against the RPA at the same structures, 36 barriers of defects with H were on average 12% lower in r²SCAN, and 7 to 8% in HSE06 and DD-PBE0, while HISS's scattered by 12%. For 24 of bare vacancies, the root mean square difference was 5% in HSE06 and DD-PBE0, 10% in r²SCAN and 14% in HISS.", "lab_check": "We found no measured barrier or rate that is known to be this defect's, so these values are unchecked. Models of films' anneals and transistors' drift that were built on like calculations have missed their tests against measurements.", "cell": {"atoms": "In18 Ga18 Zn36 O90", "side_Å": 12.83, "film's_density_g/cm³": 5.67}, "site": "cell 5, site 123, an O that was chosen beside its cell's widest void", "charges": [{"charge": "0", "start": {"hydrogen_is": "H₂", "hydrogen": [{"nearest_O_Å": 2.592, "other_H_Å": 0.75, "Bader_charge_e": -0.02}, {"nearest_O_Å": 2.489, "other_H_Å": 0.75, "Bader_charge_e": 0.0}]}, "search": "66 relaxations at neighbouring places, 47 NEBs and 54 saddles", "hops": [{"hop": "from H₂ to one H on metal and a hydroxyl", "saddles_on_the_way": 1, "H_moves_Å": [2.69, 2.6], "film's_change": {"furthest_move": "Zn by 0.94 Å", "move_over_0.5_Å": "2 Zn, 2 O and 1 Ga", "bonds_broken": "1 Zn–O", "bonds_made": "3 Zn–O"}, "saddle": {"its_unstable_mode_moves_most": "H", "hydrogen": [{"nearest_O_Å": 2.227, "its_metals": "Zn at 1.76 Å (4 O)", "other_H_Å": 0.918, "Bader_charge_e": -0.37}, {"nearest_O_Å": 1.314, "next_O_Å": 2.82, "between_those_O_Å": 3.2, "nearest_O's_metals": "Zn at 1.95 Å (4 O), Zn at 1.98 Å (4 O), In at 2.21 Å (5 O)", "other_H_Å": 0.918, "Bader_charge_e": 0.37}], "atoms_within_3.5_Å_of_the_moving_H_xyz": "H 0.00 0.00 0.00; H -0.04 -0.78 0.48; O 0.05 1.20 -0.53; Zn 0.39 -2.39 -0.11; Zn 1.66 1.42 -1.62; Zn -1.64 1.62 -1.46; In 0.22 2.39 1.33; O 0.79 0.85 2.57; O 1.07 -1.92 -1.89; Zn -0.01 -0.72 -2.92; O 2.39 -1.81 0.69; Zn 2.17 -0.56 2.12; Zn 2.75 -1.19 -1.21; O -1.37 -2.92 0.62; O -1.77 0.06 -2.79; O 3.32 0.65 -0.87", "imaginary_wavenumber_cm⁻¹": 569}, "end": {"hydrogen_is": "one H on metal and a hydroxyl", "hydrogen": [{"nearest_O_Å": 2.54, "its_metals": "Zn at 1.67 Å (3 O), Zn at 1.77 Å (4 O)", "other_H_Å": 1.767, "Bader_charge_e": -0.45}, {"nearest_O_Å": 0.976, "next_O_Å": 2.91, "between_those_O_Å": 3.21, "nearest_O's_metals": "Zn at 2.03 Å (4 O), Zn at 2.06 Å (5 O), In at 2.36 Å (5 O)", "other_H_Å": 1.767, "Bader_charge_e": 0.58}]}, "end_over_the_start_eV": {"r²SCAN": 0.06, "HSE06": -0.01, "DD-PBE0": -0.01, "HISS": 0.03, "HSE06, relaxed": -0.02}, "barrier_eV": {"r²SCAN": 0.49, "HSE06": 0.5, "DD-PBE0": 0.5, "HISS": 0.52, "HSE06, relaxed": 0.5}, "barrier's_range_across_methods": {"eV": 0.04, "percent_of_their_mean": 7}, "zero-point_change_eV": 0.0, "rates": {"100 °C": {"prefactor_THz": 12.0, "log10_of_the_rate_per_second": {"r²SCAN": 6.5, "HSE06": 6.4, "DD-PBE0": 6.3, "HISS": 6.0, "HSE06, relaxed": 6.4}, "range_in_decades": 0.5, "H's_rate_over_D's": 2.0}, "250 °C": {"prefactor_THz": 7.7, "log10_of_the_rate_per_second": {"r²SCAN": 8.2, "HSE06": 8.1, "DD-PBE0": 8.1, "HISS": 7.8, "HSE06, relaxed": 8.1}, "range_in_decades": 0.3, "H's_rate_over_D's": 2.0}, "400 °C": {"prefactor_THz": 5.7, "log10_of_the_rate_per_second": {"r²SCAN": 9.1, "HSE06": 9.0, "DD-PBE0": 9.0, "HISS": 8.8, "HSE06, relaxed": 9.0}, "range_in_decades": 0.3, "H's_rate_over_D's": 1.9}}}, {"hop": "from H₂ to one H on metal and a hydroxyl", "saddles_on_the_way": 2, "H_moves_Å": [2.94, 2.89], "film's_change": {"furthest_move": "O by 0.33 Å"}, "saddle": {"its_unstable_mode_moves_most": "H", "hydrogen": [{"nearest_O_Å": 2.231, "its_metals": "In at 1.98 Å (5 O)", "other_H_Å": 0.963, "Bader_charge_e": -0.38}, {"nearest_O_Å": 1.279, "next_O_Å": 2.56, "between_those_O_Å": 2.79, "nearest_O's_metals": "Ga at 1.92 Å (4 O), Zn at 1.97 Å (4 O), In at 2.24 Å (5 O)", "other_H_Å": 0.963, "Bader_charge_e": 0.38}], "atoms_within_3.5_Å_of_the_moving_H_xyz": "H 0.00 0.00 0.00; H 0.32 0.25 0.88; O -0.30 -0.55 -1.12; In -1.19 -0.37 1.99; In 0.37 -2.46 -0.17; Zn 1.44 -0.37 -2.02; O -2.53 0.22 0.37; Ga -2.19 -0.33 -1.33; O -1.19 -2.35 1.19; O 1.98 -2.12 -1.36; O 1.71 -2.46 1.44; O 3.22 0.37 -1.07", "imaginary_wavenumber_cm⁻¹": 794}, "end": {"hydrogen_is": "one H on metal and a hydroxyl", "hydrogen": [{"nearest_O_Å": 2.399, "its_metals": "In at 1.85 Å (5 O)", "other_H_Å": 1.574, "Bader_charge_e": -0.48}, {"nearest_O_Å": 0.985, "next_O_Å": 2.42, "between_those_O_Å": 2.76, "nearest_O's_metals": "Ga at 1.97 Å (4 O), Zn at 2.02 Å (4 O), In at 2.42 Å (5 O)", "other_H_Å": 1.574, "Bader_charge_e": 0.57}]}, "end_over_the_start_eV": {"r²SCAN": 0.3, "HSE06": 0.23, "DD-PBE0": 0.22, "HISS": 0.25, "HSE06, relaxed": 0.23}, "barrier_eV": {"r²SCAN": 0.51, "HSE06": 0.52, "DD-PBE0": 0.52, "HISS": 0.57, "HSE06, relaxed": 0.52}, "barrier's_range_across_methods": {"eV": 0.06, "percent_of_their_mean": 11}, "zero-point_change_eV": 0.02, "rates": {"100 °C": {"prefactor_THz": 0.67, "log10_of_the_rate_per_second": {"r²SCAN": 4.9, "HSE06": 4.8, "DD-PBE0": 4.8, "HISS": 4.2, "HSE06, relaxed": 4.8}, "range_in_decades": 0.8, "H's_rate_over_D's": 2.3}, "250 °C": {"prefactor_THz": 0.4, "log10_of_the_rate_per_second": {"r²SCAN": 6.7, "HSE06": 6.6, "DD-PBE0": 6.6, "HISS": 6.1, "HSE06, relaxed": 6.6}, "range_in_decades": 0.6, "H's_rate_over_D's": 2.1}, "400 °C": {"prefactor_THz": 0.28, "log10_of_the_rate_per_second": {"r²SCAN": 7.6, "HSE06": 7.6, "DD-PBE0": 7.5, "HISS": 7.2, "HSE06, relaxed": 7.5}, "range_in_decades": 0.4, "H's_rate_over_D's": 2.0}}}, {"hop": "H₂ moves to another place", "saddles_on_the_way": 1, "H_moves_Å": [5.52, 4.99], "film's_change": {"furthest_move": "O by 0.15 Å"}, "saddle": {"its_unstable_mode_moves_most": "H", "hydrogen": [{"nearest_O_Å": 1.887, "other_H_Å": 0.751, "Bader_charge_e": -0.03}, {"nearest_O_Å": 1.881, "its_metals": "Zn at 2.18 Å (4 O)", "other_H_Å": 0.751, "Bader_charge_e": -0.01}], "atoms_within_3.5_Å_of_the_moving_H_xyz": "H 0.00 0.00 0.00; H -0.65 0.28 -0.25; O 1.05 -1.22 0.97; Zn -0.30 -0.43 2.12; Ga 1.47 -1.64 -0.78; O 0.88 -0.54 -2.18; O -1.78 1.74 -0.62; In -0.24 1.48 -2.42; Zn -2.85 0.38 0.37; O 0.11 1.56 2.50; In -0.69 2.76 0.85; O -2.22 -0.47 2.09; O 1.22 2.63 -1.66", "imaginary_wavenumber_cm⁻¹": 321}, "end": {"hydrogen_is": "H₂", "hydrogen": [{"nearest_O_Å": 2.114, "other_H_Å": 0.75, "Bader_charge_e": 0.01}, {"nearest_O_Å": 2.388, "other_H_Å": 0.75, "Bader_charge_e": -0.03}]}, "end_over_the_start_eV": {"r²SCAN": 0.25, "HSE06": 0.27, "DD-PBE0": 0.26, "HISS": 0.26, "HSE06, relaxed": 0.27}, "barrier_eV": {"r²SCAN": 1.2, "HSE06": 1.25, "DD-PBE0": 1.26, "HISS": 1.34, "HSE06, relaxed": 1.24}, "barrier's_range_across_methods": {"eV": 0.15, "percent_of_their_mean": 12}, "zero-point_change_eV": 0.04, "rates": {"100 °C": {"prefactor_THz": 0.51, "log10_of_the_rate_per_second": {"r²SCAN": -4.5, "HSE06": -5.1, "DD-PBE0": -5.3, "HISS": -6.4, "HSE06, relaxed": -5.1}, "range_in_decades": 2.0, "H's_rate_over_D's": 1.1}, "250 °C": {"prefactor_THz": 0.58, "log10_of_the_rate_per_second": {"r²SCAN": 0.2, "HSE06": -0.3, "DD-PBE0": -0.3, "HISS": -1.2, "HSE06, relaxed": -0.2}, "range_in_decades": 1.4, "H's_rate_over_D's": 1.3}, "400 °C": {"prefactor_THz": 0.61, "log10_of_the_rate_per_second": {"r²SCAN": 2.8, "HSE06": 2.4, "DD-PBE0": 2.4, "HISS": 1.7, "HSE06, relaxed": 2.5}, "range_in_decades": 1.1, "H's_rate_over_D's": 1.3}}}], "notes": ["It also shifts to and from a neighbouring place, over less than 0.2 eV and with too low a barrier back to count as a hop."]}], "note_on_the_runs": "A run of rough relaxations has up to four, with the time of all and the steps of the longest.", "run_times": ["rough r²SCAN relaxations of a search, in our DFT code, 18 runs (164 atoms): 66 to 617 s each on 8 vCPUs (AMD EPYC, Intel Xeon).", "rough r²SCAN bands, with their saddles and descents, in our DFT code, 47 runs (164 atoms): 106 to 1,924 s each on 8 vCPUs (AMD EPYC, Intel Xeon).", "r²SCAN saddle search and single point, in our DFT code, 3 runs (164 atoms): 224 to 373 s each on 8 vCPUs (AMD EPYC).", "single points in HSE06, DD-PBE0, HISS, with the search for lower states, in our DFT code, 6 runs (164 atoms): 38 to 77 s each on one H200.", "HSE06 saddle search and single point, in our DFT code, 3 runs (164 atoms): 24 to 32 s each on one H200.", "r²SCAN relaxation and single point, in our DFT code, 3 runs (164 atoms): 180 to 245 s each on 8 vCPUs (AMD EPYC).", "HSE06 relaxation and single point, in our DFT code, 3 runs (164 atoms): 24 to 29 s each on one H200.", "the whole cell's rough r²SCAN force constants, by finite differences, in our DFT code, 4 runs (164 atoms): 156 to 197 s each on one H200."]}